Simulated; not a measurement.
{"formula": "Sr3Te2O9", "space_group": "P6_3/mmc", "property": "lattice thermal conductivity", "of": {"temperature_K": 300}, "method": {"name": "harmonic phonons by finite displacements in r²SCAN", "program": "Our DFT code for the forces and phonopy 4.13 for the interpolation, with our own scripts for the force constants and sums", "known_error": "In our tests of r²SCAN, 11 of 136 crystals with a measured structure had an imaginary mode, and in 7 crystals whose lowest mode was at 20i to 73i cm⁻¹, VASP's lay within 9 cm⁻¹ of it."}, "notes": ["The values leave out spin–orbit coupling.", "The remaining notes are on the crystal's structure and ground state.", "The gap in r²SCAN is typically 20 to 30% too narrow, by our tests."], "caution": "Some of these results are doubtful; see the notes after them.", "structure": {"cell": {"a": 5.661, "c": 13.97}, "sites": [["Sr", "2c", "1/3", "2/3", 0.25], ["Sr", "4f", "1/3", "2/3", 0.5551], ["Te", "4e", 0, 0, 0.1477], ["O", "6h", 0.8519, 0.7038, 0.25], ["O", "12k", 0.1698, 0.3396, 0.089]], "relaxed_in": "r²SCAN", "starting_structure": "a guess, made by putting other elements into another crystal's structure, and relaxing or resizing it with learned potentials"}, "values": {"conductivity_W_per_m_K": null}, "ground_state": {"method": "r²SCAN", "program": "our DFT code", "energy_above_hull_meV_per_atom": 62, "magnetic_order": "none"}, "notes_on_the_results": {"notes": ["No conductivity was calculated, since the Boltzmann equation needs every phonon to be real.", "There are imaginary modes at 3 of the 4 wavevectors that were calculated. The lowest calculated mode is 126i cm⁻¹ at Γ. It has 100% of its kinetic energy on O, and moves the atoms mostly perpendicular to c. O moves furthest. So the crystal would distort at 0 K, unless zero-point motion prevents it. Heat can make such a structure stable, which harmonic phonons can't show."]}, "run_times": {"this_property": ["Our DFT code, r²SCAN single point (28 atoms, 72 k-points): 32 s on 4 vCPUs (Intel Xeon).", "Our DFT code, r²SCAN single point, 44 runs: from 12 s (28 atoms, 72 k-points) to 1.7 min (56 atoms, 36 k-points) on 16 vCPUs, summing to 41 min.", "Our DFT code, r²SCAN DFPT permittivity and Born charges with their ground state (28 atoms, 32 k-points, further k-points of its own for the field's response): 23 s on 16 vCPUs (Intel Xeon).", "phonopy, phonon spectrum and thermal properties from given force constants (28 atoms): 7 s on 4 vCPUs (AMD EPYC).", "phonopy, phonon density of states from given force constants (28 atoms): 4 s on 4 vCPUs (AMD EPYC).", "Together these used 11 vCPU-hours."]}}